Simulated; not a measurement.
{"material": "Pm-3n V₃Sb(100) on Cmc2₁ Cs₂S₃(010)", "family": "metals on semiconductors and insulators", "design": {"substrate": "Cs2S3", "film": "V3Sb", "fit": 1}, "method": "One abrupt interface between two stoichiometric slabs in vacuum, at 0 K, with the film strained to the substrate. Indices are on the axes of each space group's standard setting. Each crystal was relaxed beforehand in r²SCAN+rVV10 in VASP. The learned potential PET-MAD ranked its faces and endings, and with D3 chose the arrangement, and but for magnetic metals and some other magnets set the film's thinning and inner displacements and each slab's far face, which DFT holds as they are. r²SCAN+rVV10 in our DFT code (PAW, 480 eV, dipole correction) relaxed up to 6 Å on each side of the interface, and the same atoms of each slab alone, for up to three pairs of endings. The values are those of the pair with the highest work of separation less the cost of its two cuts, which is the potential's less what the bare slabs gain in DFT. Band edges are those of the unstrained bulk crystals in HSE06, plus any spin–orbit shift from r²SCAN in VASP, lined up by the atoms' potentials in each slab's middle, and followed to the interface along any field there.", "check_against_measurements": {"summary": "The barriers were compared with published measurements on 249 pairs, whatever face was measured and with a pair's two barriers related by its measured gap, and were 0.45 eV off for electrons and 0.53 for holes (root mean square), with the largest misses on wide gaps. Their differences between two substrates under one metal beat predicting none, though for electrons only narrowly without the gaps of over 5 eV, but those between two metals on one substrate didn't: they were 0.44 eV off against 0.38, though 70% of those measured at 0.2 eV or more had the right sign. The works were compared with those of 62 pairs, mostly from liquid drops on ceramics or glass and then raised by 28% (the median by which the solid metals' calculated surface energies exceed their liquids' measured surface tensions), and were 0.76 J/m² too high on average, most of all on nitrides, SiC and diamond, and their differences were worse than predicting none (1.04 against 0.54 J/m²). The dipole is unchecked. Where two metals' barriers were calculated to differ by 0.65 eV or more, the measured difference was typically a third of that, so a ranking of metals is the calculation's, and may not hold in real contacts. The 25 electron barriers that were calculated at 0.6 eV or less, with 1.5 eV or more for holes, were 0.5 eV too low on average. About a fifth of the library was added after this comparison: most of its magnets, ordered alloys and semimetals, every crystal of over 24 atoms, and those with Pr, Nd or a noble gas. Eleven electron barriers with those metals, seven of them Cr's, were then 0.77 eV off, or 0.43 without Cr on BN, which was 2.2 eV too low. Three more were stopped unfinished.", "properties": {"electron barrier": {"bar": "missed, with an error in a change of substrate of 0.63 eV, against a bar of 0.40 and 1.31 for predicting no change", "least_change_taken_as_resolved": "0.65 eV"}, "hole barrier": {"bar": "missed, with an error in a change of substrate of 0.80 eV, against a bar of 0.40 and 1.71 for predicting no change", "least_change_taken_as_resolved": "0.8 eV"}}, "failed": {"a barrier's change between two metals on one substrate": "an error of 0.44 eV, against a bar of 0.40 and 0.38 for predicting no change", "work of separation": "an error in a change of 1.04 J/m², against a bar of 0.45 and 0.54 for predicting no change"}}, "known_limit": "Against measurements of liquid metals on crystals with a gap, this method's works of separation did worse than predicting no change. They are those of ideal, clean faces, and can be many times the measured ones, above all on diamond, SiC and nitrides.", "warnings": ["Nothing tests how far the two crystals would react in time, or whether this interface could be grown. Other faces, endings or oxygen contents can give very different values."], "caution": "Some of these results are doubtful; see the notes after them.", "substrate": {"formula": "Cs2S3", "space_group": "Cmc2_1", "lattice_lengths_A": [7.67, 10.953, 7.985], "face": "(010)", "cells_in_the_ending": 1, "outer_planes_before_relaxing": "Cs, Cs at 0.4 Å, S₂ at 1.1 Å, S at 1.5 Å", "on_the_relaxed_bare_face": "each element's outermost atom lies at a depth of 0.0 Å for Cs and 0.9 Å for S", "hse06_gap_eV": 2.42, "r2scan_rvv10_gap_without_spin_orbit_coupling_eV": 1.62, "spin_orbit_coupling_included": true, "bare_ionisation_energy_eV": 3.32, "bare_electron_affinity_eV": 0.9}, "film": {"formula": "V3Sb", "space_group": "Pm-3n", "lattice_lengths_A": [4.899, 4.899, 4.899], "face": "(100)", "cells_in_the_ending": 1, "outer_planes_before_relaxing": "V, V₂Sb at 1.2 Å, V at 2.4 Å", "on_the_relaxed_bare_face": "each element's outermost atom lies at a depth of 0.0 Å for V and 0.9 Å for Sb", "note": "The lattice lengths are the unstrained crystal's, and the bare levels the strained film's.", "bare_work_function_eV": 3.6}, "fit": "5 cells of V₃Sb(100) on 2 of Cs₂S₃(010), with [02-1] along [10-1], in 122.5 Å² and 180 atoms; the film is strained by +3.1% and −1.0% in the plane and −0.3% along its normal", "values": {"electron_barrier_eV": 1.38, "hole_barrier_eV": 1.03, "work_of_separation_J_per_m2": 1.15, "shortest_distance_across_A": 2.12, "interface_dipole_eV": 1.32}, "standard_errors": {}, "definitions": {"electron_barrier_eV": "The substrate's conduction edge less the Fermi level.", "hole_barrier_eV": "The Fermi level less the substrate's valence edge.", "work_of_separation_J_per_m2": "The energy to part the interface into two relaxed slabs, with the film still strained.", "shortest_distance_across_A": "The shortest distance between an atom of the substrate and one of the film.", "interface_dipole_eV": "How far joining raises the film's levels against the substrate's, from where a common vacuum level puts them."}, "search": ["the learned potential PET-MAD, with D3's dispersion, relaxed 32 placings of 2 pairs of endings, and has a work of separation of 1.06 J/m² for this one", "Cs₂S₃ ends, before relaxing and in one cell of its face, in Cs, Cs at 0.4 Å, S₂ at 1.1 Å, S at 1.5 Å", "V₃Sb ends, before relaxing and in one cell of its face, in V, V₂Sb at 1.2 Å, V at 2.4 Å"], "other_endings": [], "bonding": "shortest distance across 2.12 Å (V–S, the film's atom first); contacts within 1.17 times their covalent radii and 0.7 Å of both atoms' shortest: V–S 3.3 per nm² at 2.12–2.24 Å, V–Cs 8.2 per nm² at 3.62–4.31 Å, Sb–Cs 2.4 per nm² at 3.91–4.28 Å", "structure": {"cell_A": [[7.67, 7.985, 0.0], [-7.67, 7.985, 0.0], [0.0, 0.0, 48.0]], "symbols": "Cs Cs S S S S S S Cs Cs Cs Cs S S S S S S Cs Cs Cs Cs S S S S S S Cs Cs Cs Cs S S S S S S Cs Cs Cs Cs S S S S S S Cs Cs Cs Cs S S S S S S Cs Cs Cs Cs S S S S S S Cs Cs Cs Cs S S S S S S Cs Cs V V Sb V V V Sb V V V Sb V V V Sb V V V Sb V V V Sb V V V Sb V V V Sb V V V Sb V V V Sb V V V Sb V V V Sb V V V Sb V V V Sb V V V Sb V V V Sb V V V Sb V V V Sb V V V Sb V V V Sb V V V Sb V V V Sb V V V Sb V V V Sb V V V Sb V", "substrate_atoms": 80, "positions_from_the_learned_potential_A": [[-0.0, 8.13, 7.17], [3.84, 5.56, 7.36], [2.16, 2.64, 8.09], [-2.16, 10.63, 8.1], [-3.84, 9.46, 8.51], [-0.01, 5.48, 9.44], [1.69, 6.64, 9.88], [5.97, 6.63, 9.88], [0.0, 1.77, 10.66], [-3.84, 11.88, 10.99], [3.84, 7.94, 12.49], [0.0, 5.72, 12.86], [-1.67, 10.63, 13.57], [1.67, 2.65, 13.57], [0.0, 1.49, 14.02], [3.84, 5.49, 14.94], [5.51, 6.64, 15.4], [2.16, 6.64, 15.4], [-3.84, 9.71, 16.11], [0.0, 3.95, 16.48], [-0.0, 7.94, 17.96], [3.84, 5.72, 18.33], [2.16, 2.65, 19.05], [-2.16, 10.63, 19.05], [-3.84, 9.48, 19.5], [-0.0, 5.49, 20.42], [1.67, 6.64, 20.87], [6.0, 6.64, 20.87], [0.0, 1.72, 21.59], [-3.84, 11.93, 21.96], [3.84, 7.96, 23.32], [-0.12, 5.97, 23.99], [-1.6, 10.46, 24.36], [1.61, 2.82, 24.5], [-0.05, 1.62, 24.86], [4.48, 5.13, 26.2], [-1.43, 12.88, 27.38], [2.97, 5.85, 27.51], [-3.36, 9.84, 27.2], [-0.04, 3.89, 27.38], [-0.0, 0.15, 7.17], [-3.84, 5.56, 7.36], [2.16, 10.62, 8.09], [-2.16, 2.64, 8.1], [3.83, 9.46, 8.51], [-0.01, 13.47, 9.44], [-5.98, 6.64, 9.88], [-1.7, 6.63, 9.88], [0.0, 9.75, 10.66], [3.83, 11.88, 10.99], [-3.84, 7.94, 12.49], [-0.0, 13.7, 12.86], [-1.67, 2.65, 13.57], [1.67, 10.63, 13.57], [-0.0, 9.48, 14.02], [-3.84, 5.49, 14.94], [-2.16, 6.64, 15.4], [-5.51, 6.64, 15.4], [3.84, 9.71, 16.11], [-0.0, 11.93, 16.48], [-0.0, 15.93, 17.96], [-3.84, 5.72, 18.33], [2.16, 10.63, 19.05], [-2.16, 2.65, 19.05], [3.84, 9.48, 19.5], [-0.0, 13.47, 20.42], [-6.0, 6.64, 20.87], [-1.67, 6.64, 20.87], [-0.0, 9.71, 21.59], [3.84, 11.93, 21.96], [-4.04, 8.08, 23.42], [-0.07, 13.64, 23.96], [-1.81, 2.68, 24.52], [1.83, 10.61, 24.31], [0.17, 9.58, 25.03], [-5.51, 6.97, 26.39], [-1.18, 7.11, 27.58], [-6.33, 8.3, 27.72], [5.53, 8.23, 27.28], [1.72, 11.69, 27.44], [6.21, 8.48, 40.42], [5.4, 6.07, 40.43], [0.44, 14.46, 40.83], [-6.47, 8.87, 39.51], [-0.72, 14.88, 38.27], [1.59, 14.04, 38.27], [-1.1, 1.69, 38.12], [-6.47, 8.87, 36.98], [6.2, 8.47, 35.77], [5.4, 6.08, 35.77], [0.43, 14.46, 35.77], [-6.46, 8.87, 34.59], [-0.71, 14.88, 33.3], [1.59, 14.05, 33.29], [-1.09, 1.68, 33.41], [-6.47, 8.83, 32.12], [6.25, 8.55, 31.0], [5.38, 6.13, 31.13], [0.42, 14.38, 30.74], [-6.53, 8.81, 29.79], [-4.53, 6.88, 40.42], [2.33, 12.45, 40.43], [-2.63, 4.88, 40.83], [-1.87, 7.28, 39.51], [-3.79, 5.3, 38.27], [-1.48, 4.46, 38.27], [-4.17, 8.07, 38.12], [-1.87, 7.28, 36.98], [-4.54, 6.87, 35.77], [2.33, 12.47, 35.77], [-2.64, 4.88, 35.77], [-1.87, 7.28, 34.57], [-3.78, 5.31, 33.28], [-1.46, 4.48, 33.29], [-4.16, 8.07, 33.39], [-1.85, 7.34, 32.12], [-4.53, 7.01, 30.95], [2.42, 12.45, 31.13], [-2.59, 5.0, 30.72], [-1.55, 7.27, 29.66], [-3.0, 11.67, 40.42], [-3.8, 9.26, 40.43], [-1.1, 9.67, 40.83], [-0.33, 12.07, 39.51], [-2.26, 10.09, 38.27], [0.06, 9.25, 38.27], [-2.63, 12.86, 38.12], [-0.33, 12.07, 36.98], [-3.0, 11.67, 35.77], [-3.8, 9.28, 35.77], [-1.1, 9.67, 35.77], [-0.33, 12.07, 34.55], [-2.25, 10.08, 33.29], [0.05, 9.27, 33.27], [-2.64, 12.86, 33.42], [-0.3, 12.05, 32.04], [-3.09, 11.63, 31.12], [-3.86, 9.15, 30.96], [-1.1, 9.76, 30.69], [-1.45, 12.5, 29.65], [1.61, 10.08, 40.42], [0.8, 7.66, 40.43], [3.5, 8.07, 40.83], [4.27, 10.47, 39.51], [2.35, 8.49, 38.27], [4.66, 7.65, 38.27], [1.97, 11.27, 38.12], [4.27, 10.47, 36.98], [1.6, 10.07, 35.77], [0.8, 7.68, 35.77], [3.5, 8.07, 35.77], [4.27, 10.47, 34.61], [2.34, 8.5, 33.3], [4.65, 7.65, 33.31], [1.97, 11.27, 33.43], [4.28, 10.48, 32.08], [1.66, 10.09, 31.1], [0.71, 7.65, 31.01], [3.45, 8.01, 30.75], [4.31, 10.48, 30.07], [0.07, 5.29, 40.42], [-0.74, 2.87, 40.43], [1.97, 3.28, 40.83], [2.74, 5.68, 39.51], [0.81, 3.7, 38.27], [-4.54, 10.85, 38.27], [0.44, 6.48, 38.12], [2.74, 5.68, 36.98], [0.07, 5.28, 35.77], [-0.74, 2.89, 35.77], [1.97, 3.28, 35.77], [2.73, 5.68, 34.58], [0.8, 3.71, 33.3], [-4.56, 10.84, 33.3], [0.44, 6.5, 33.41], [2.69, 5.65, 32.05], [0.07, 5.36, 31.06], [-0.78, 2.83, 31.04], [1.91, 3.27, 30.74], [3.42, 5.4, 29.74]], "relaxed_positions_A": [[-0.0, 8.13, 7.17], [3.84, 5.56, 7.36], [2.16, 2.64, 8.09], [-2.16, 10.63, 8.1], [-3.84, 9.46, 8.51], [-0.01, 5.48, 9.44], [1.69, 6.64, 9.88], [5.97, 6.63, 9.88], [0.0, 1.77, 10.66], [-3.84, 11.88, 10.99], [3.84, 7.94, 12.49], [0.0, 5.72, 12.86], [-1.67, 10.63, 13.57], [1.67, 2.65, 13.57], [0.0, 1.49, 14.02], [3.84, 5.49, 14.94], [5.51, 6.64, 15.4], [2.16, 6.64, 15.4], [-3.84, 9.71, 16.11], [0.0, 3.95, 16.48], [0.0, 7.94, 17.96], [3.84, 5.72, 18.33], [2.16, 2.65, 19.05], [-2.16, 10.63, 19.05], [-3.84, 9.48, 19.5], [0.0, 5.49, 20.42], [1.67, 6.64, 20.87], [6.0, 6.64, 20.87], [0.0, 1.72, 21.59], [-3.84, 11.93, 21.96], [3.8, 8.11, 23.16], [0.13, 5.97, 24.08], [-1.63, 10.5, 24.25], [1.6, 2.7, 24.5], [-0.05, 1.5, 24.86], [3.67, 5.61, 25.57], [-0.9, 12.65, 27.6], [3.03, 5.72, 27.52], [-3.28, 10.16, 27.09], [0.05, 3.78, 27.36], [-0.0, 0.15, 7.17], [-3.84, 5.56, 7.36], [2.16, 10.62, 8.09], [-2.16, 2.64, 8.1], [3.83, 9.46, 8.51], [-0.01, 13.47, 9.44], [-5.98, 6.64, 9.88], [-1.7, 6.63, 9.88], [0.0, 9.75, 10.66], [3.83, 11.88, 10.99], [-3.84, 7.94, 12.49], [0.0, 13.7, 12.86], [-1.67, 2.65, 13.57], [1.67, 10.63, 13.57], [0.0, 9.48, 14.02], [-3.84, 5.49, 14.94], [-2.16, 6.64, 15.4], [-5.51, 6.64, 15.4], [3.84, 9.71, 16.11], [0.0, 11.93, 16.48], [0.0, 15.93, 17.96], [-3.84, 5.72, 18.33], [2.16, 10.63, 19.05], [-2.16, 2.65, 19.05], [3.84, 9.48, 19.5], [0.0, 13.47, 20.42], [-6.0, 6.64, 20.87], [-1.67, 6.64, 20.87], [0.0, 9.71, 21.59], [3.84, 11.93, 21.96], [-3.95, 8.08, 23.23], [-0.25, 13.65, 24.1], [-1.8, 2.62, 24.59], [1.77, 10.74, 24.22], [0.14, 9.68, 24.97], [-5.34, 7.1, 26.18], [-0.99, 7.06, 27.63], [-5.99, 8.17, 27.77], [5.72, 7.89, 27.27], [2.4, 11.84, 27.29], [6.15, 8.5, 40.48], [5.34, 6.08, 40.49], [0.37, 14.48, 40.89], [-6.53, 8.89, 39.57], [-0.78, 14.9, 38.33], [1.53, 14.06, 38.33], [-1.16, 1.7, 38.18], [-6.53, 8.89, 37.04], [6.14, 8.49, 35.83], [5.34, 6.1, 35.83], [0.37, 14.48, 35.83], [-6.52, 8.88, 34.65], [-0.78, 14.88, 33.37], [1.53, 14.09, 33.37], [-1.16, 1.7, 33.47], [-6.56, 8.86, 32.15], [6.17, 8.57, 31.07], [5.37, 6.1, 31.13], [0.36, 14.42, 30.84], [-6.25, 8.69, 29.82], [-4.59, 6.9, 40.48], [2.27, 12.47, 40.49], [-2.69, 4.9, 40.89], [-1.93, 7.29, 39.57], [-3.85, 5.32, 38.33], [-1.54, 4.48, 38.33], [-4.23, 8.09, 38.18], [-1.93, 7.29, 37.04], [-4.6, 6.89, 35.83], [2.27, 12.49, 35.83], [-2.7, 4.9, 35.83], [-1.93, 7.31, 34.62], [-3.85, 5.31, 33.35], [-1.54, 4.5, 33.34], [-4.23, 8.09, 33.44], [-1.93, 7.34, 32.15], [-4.65, 7.0, 31.02], [2.33, 12.4, 31.13], [-2.68, 5.01, 30.76], [-1.4, 7.22, 29.7], [-3.06, 11.69, 40.48], [-3.87, 9.28, 40.49], [-1.16, 9.69, 40.89], [-0.39, 12.08, 39.57], [-2.32, 10.11, 38.33], [-0.01, 9.27, 38.33], [-2.7, 12.88, 38.18], [-0.39, 12.08, 37.04], [-3.06, 11.68, 35.83], [-3.87, 9.29, 35.83], [-1.16, 9.69, 35.83], [-0.4, 12.08, 34.62], [-2.31, 10.1, 33.36], [-0.02, 9.26, 33.34], [-2.7, 12.88, 33.46], [-0.35, 12.06, 32.14], [-3.09, 11.66, 31.13], [-3.9, 9.23, 31.04], [-1.15, 9.74, 30.78], [-1.11, 12.36, 29.7], [1.54, 10.09, 40.48], [0.74, 7.68, 40.49], [3.44, 8.09, 40.89], [4.21, 10.49, 39.57], [2.28, 8.51, 38.33], [4.6, 7.67, 38.33], [1.91, 11.28, 38.18], [4.21, 10.49, 37.04], [1.54, 10.09, 35.83], [0.74, 7.7, 35.83], [3.44, 8.09, 35.83], [4.21, 10.48, 34.69], [2.29, 8.51, 33.35], [4.59, 7.68, 33.35], [1.9, 11.28, 33.49], [4.21, 10.49, 32.14], [1.65, 10.13, 31.1], [0.66, 7.68, 31.05], [3.43, 7.99, 30.76], [4.27, 10.48, 30.08], [0.01, 5.3, 40.48], [-0.8, 2.89, 40.49], [1.91, 3.3, 40.89], [2.67, 5.69, 39.57], [0.75, 3.72, 38.33], [-4.61, 10.86, 38.33], [0.37, 6.49, 38.18], [2.67, 5.69, 37.04], [0.0, 5.29, 35.83], [-0.8, 2.9, 35.83], [1.9, 3.3, 35.83], [2.67, 5.69, 34.62], [0.75, 3.72, 33.36], [-4.62, 10.87, 33.35], [0.37, 6.5, 33.44], [2.64, 5.66, 32.08], [0.0, 5.35, 31.08], [-0.87, 2.88, 31.09], [1.86, 3.28, 30.79], [3.44, 5.34, 29.69]], "largest_force_eV_per_A": 0.063}, "notes_on_the_results": {"warnings": ["The joined cell has rearranged, moving an atom of S in Cs₂S₃ by 2.7 Å, and another search could end elsewhere.", "The crystals have begun to react or mix, and the values include that. These atoms have lost at least half of their shortest bonds to their own crystal, and are bonded to the other: 2 S of Cs₂S₃ (from S to V)."]}, "run_times": ["structure search with the learned potential PET-MAD and D3 (180 atoms): 444 s on 16 vCPUs (Intel Xeon).", "r²SCAN+rVV10 potentials and edges of a bulk crystal in our DFT code (10 atoms): 7 s on 16 vCPUs (AMD EPYC).", "HSE06 band edges of a bulk crystal in our DFT code (10 atoms): 14 s on 16 vCPUs (AMD EPYC).", "r²SCAN+rVV10 relaxation of a slab in our DFT code, 3 runs (80 to 180 atoms): 57 to 958 s each on 16 vCPUs (AMD EPYC, Intel Xeon).", "r²SCAN+rVV10 single point of a slab in our DFT code (180 atoms): 336 s on 60 vCPUs (Intel Xeon).", "r²SCAN+rVV10 single point of a slab in our DFT code, 2 runs (80 to 100 atoms): 110 to 251 s each on 16 vCPUs (AMD EPYC, Intel Xeon)."]}